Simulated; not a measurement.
{"formula": "Ca2As2O7", "space_group": "P-1", "property": "elastic stiffness", "method": {"name": "r²SCAN, from the stresses under strains of about 1% with the atoms relaxed, at 0 K", "program": "dft", "known_error": "In our tests of r²SCAN on semiconductors and insulators without moments, the bulk modulus was typically 6% from the measured one (167 crystals), and the shear modulus 4%, mostly too high (57)."}, "notes": ["The constants are the independent ones, in Voigt's notation, with x along a and y in the plane of a and b.", "The first three moduli are a polycrystal's, as Hill's means of Reuss's and Voigt's bounds, and they give the sound speeds and the Debye temperature. The hydrostatic bulk modulus is a single crystal's, in the limit of zero pressure. The minimum conductivity is Cahill's estimate of what vibrations alone would carry in the same solid fully disordered, at high temperature, and isn't the crystal's.", "An elastically stable crystal can still have unstable vibrations.", "The remaining notes are on the crystal's structure and ground state.", "The gap in r²SCAN is typically 20 to 30% too narrow, by our tests."], "values": {"bulk_modulus_GPa": 91.2, "shear_modulus_GPa": 46.7, "young_modulus_GPa": 120, "poisson_ratio": 0.28, "elastically_stable": true, "elastic_constants_GPa": {"C11": 187, "C12": 56.3, "C13": 68.0, "C22": 194, "C23": 41.3, "C33": 144, "C44": 31.6, "C55": 59.3, "C66": 40.5, "C14": -0.7, "C15": -18.1, "C16": -22.1, "C24": 3.3, "C25": -4.1, "C26": -14.1, "C34": -9.1, "C35": 10.0, "C36": -10.4, "C45": -2.0, "C46": -6.0, "C56": -0.5}, "density_g_per_cm3": 3.97, "hydrostatic_bulk_modulus_GPa": 87.1, "bulk_modulus_bounds_GPa": [87.1, 95.3], "shear_modulus_bounds_GPa": [43.0, 50.3], "universal_anisotropy_index": 0.95, "bulk_over_shear_modulus": 1.95, "young_moduli_along_x_y_z_GPa": [134, 172, 110], "linear_compressibilities_along_x_y_z_per_TPa": [3.09, 3.51, 4.88], "longitudinal_sound_speed_km_per_s": 6.21, "transverse_sound_speed_km_per_s": 3.43, "mean_sound_speed_km_per_s": 3.82, "debye_temperature_K": 484, "minimum_lattice_thermal_conductivity_W_per_m_K": 1.3}, "structure": {"cell": {"a": 6.636, "b": 6.97, "c": 6.996, "alpha": 85.73, "beta": 63.06, "gamma": 82.4}, "sites": [["Ca", "2i", 0.2352, 0.4444, 0.241], ["Ca", "2i", 0.2445, 0.8441, 0.8423], ["As", "2i", 0.2319, 0.9373, 0.3537], ["As", "2i", 0.2975, 0.3376, 0.7416], ["O", "2i", 0.05, 0.9134, 0.6272], ["O", "2i", 0.1475, 0.1819, 0.9319], ["O", "2i", 0.16, 0.4487, 0.6063], ["O", "2i", 0.2495, 0.7773, 0.1807], ["O", "2i", 0.3603, 0.5085, 0.8614], ["O", "2i", 0.3781, 0.1281, 0.2586], ["O", "2i", 0.4539, 0.7911, 0.4351]], "relaxed_in": "r²SCAN", "starting_structure": "a guess, made by putting other elements into another crystal's structure, and relaxing or resizing it with learned potentials"}, "ground_state": {"method": "r²SCAN", "program": "dft", "energy_above_hull_meV_per_atom": 0, "magnetic_order": "none"}, "run_times": {"this_property": ["r²SCAN relaxation in a fixed cell for the elastic constants, 13 runs (22 atoms, 72 k-points): from 14 s (3 steps) to 56 s (5 steps) on 16 vCPUs, summing to 6.6 min."]}}